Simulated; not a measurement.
{"property": "local vibrational modes of a defect", "host": "4H-SiC", "formula": "SiC", "defect": "Ti on a site of Si paired with an interstitial H", "symbol": "Ti_Si–H_i", "charge": "-1", "space_group_of_the_host": "P6_3mc", "series": ["Local modes of an interstitial H paired with another defect, in 4H-SiC", "Local modes of Ti_Si–H_i in 4H-SiC, by charge", "Local modes of Ti_Si–H_i(-1) across hosts"], "method": "Every value is calculated by DFT, and not measured, in the plane-wave PAW program VASP 6.6.1, and is in the meta-GGA r²SCAN unless it's under another method's name. The cell has 96 sites, on the lattice of r²SCAN in our DFT code, with one mean-value k-point, a cutoff of 500 eV and the PAW files C_GW_new, H_GW, Si and Ti_sv_GW. Its charge has a uniform background, and its forces no correction for that. Each run began with a rough one in PBEsol, from neutral atoms, whose mismatch in charge can set off a BRMIX warning there. The form and spin that it starts from were the lowest at this charge in HSE06, in a search of many sites, shapes and spins in our DFT code, on an earlier build, in which this charge is stable for some Fermi levels. That leaves out states whose carrier spreads into the host's bands. Such a search misses a lower form in about 4% of cases. r²SCAN relaxed that start, and moved the light atom (H#1) by ±0.02 Å along three axes. The other force constants began as the perfect supercell's in r²SCAN, with guessed springs for new bonds. Those that a local mode needs were then calculated, by further moves along it, until at least 95% of it lay along calculated moves. That analysis is by our own code. To compare methods, the screened hybrid HSE06 and the GGAs PBEsol and RPBE were each set to relax the defect in that cell, and to move it there along the highest of those modes, up to three (only the highest of a degenerate set), allowing for a small change in their shape. All keep that one lattice. Each method's own would change its values. There is no dispersion term, spin–orbit coupling, temperature or zero-point expansion of the lattice.", "lab_check": "For modes of H, r²SCAN passed a check against 43 measured lines, mostly stretches, in Si, Ge, III–V and II–VI compounds and oxides. Taking the anharmonic fundamental where one is given, it was 3.3% off on average and 12% at worst, and its changes between defects in one host were 15% off, with the right sign in all 61 that were over 3%. Ten of those stretches have only a harmonic value, which was 5% too high on average. With the same anharmonic shifts, HSE06 was about 4% off (mostly too high), PBEsol 6% (mostly too low) and RPBE 3%. Over both H and heavier atoms, 45 isotope shifts were 4.6% off. Most of the measured lines were read in abstracts, reviews and tables, and no mode in a gap of the host's bands was among them.", "known_error": "In 95 defects in oxides, nitrides and other crystals with wide gaps, a cell of about twice this size changed local modes by 0.5% on average and 2.6% at most, but for one that relaxed otherwise. A 2×2×2 k-mesh changed those of about 120 defects by 0.2% on average and 3% at most. Harder PAW files at 950 eV changed 115 defects' modes by 0.5% on average and 7% at most. Moving every atom changed three defects' by at most 0.2%. A mode near a band's edge can count as local in one cell and not in another, and one can be missed if it's weakly localised, above all in a gap, or if it lies mostly on a displaced neighbour. Under 1,000 cm⁻¹ HSE06's values, which come from its forces, are now and then rough. ", "definitions": "A local mode here lies outside the perfect crystal's phonon bands (over 1% above their top, or in a gap and 2.5% clear of them), and has at least 30% of its kinetic energy on the light atoms and their neighbours. The defect's other atoms may have modes of their own, which are given apart, and only where they were calculated and lie over 2% above the bands. The point group is that of the atoms within about 3 Å of the defect, to 0.05 Å. Modes that it makes degenerate are given as one, at their mean, since the cell's shape and its k-points can split them, and can lower the point group too. Wavenumbers are harmonic unless they're called anharmonic, and are for each element's commonest isotope. Whether a mode shows in infrared absorption or Raman scattering isn't calculated. A light atom's force constants and own wavenumbers are with every other atom held, along its three principal axes, and aren't lines of a spectrum. Its quartiles are those of the wavenumbers among which its kinetic energy along that axis is shared once all atoms move. Inside the host's bands these are rough, since they rest mostly on the perfect crystal's force constants, and are no sharp lines. A small v is a vacancy.", "structure_in_r²SCAN": {"shape": "One H lies between the sites, with 1 Ti at 1.75 Å and 3 Si at 1.85 to 1.88 Å. One Ti lies on a 4-fold site of Si, with 1 H at 1.75 Å and 4 C at 2.02 to 2.08 Å. Those two atoms are 1.75 Å apart.", "point_group": "Cs", "atoms_Å": {"H#1": "0.000 0.000 0.000", "Ti#2": "-1.404 -0.814 -0.643", "Si#3": "0.049 0.021 1.848", "Si#4": "0.061 1.773 -0.601", "Si#5": "1.570 -0.843 -0.602"}, "largest_force_left_eV/Å": 0.007}, "electrons_in_r²SCAN": {"net_spin_μB": 0, "least_gap_within_one_spin_at_the_k_point_eV": 2.57, "energies_of_other_net_spins_above_it_unrelaxed_eV": {"2 μB": 2.44}}, "top_of_the_host's_phonon_bands_in_r²SCAN": "956 cm⁻¹, from the force constants of a perfect cell of 160 sites. Those lack the long-range field of the longest longitudinal optical waves, which may lie higher, or in a gap. Without that field a gap among the optical bands can also close, and a mode in it then isn't listed.", "local_modes": [{"r²SCAN_wavenumber_cm⁻¹": 1721, "degeneracy": 1, "lies": "80% above the host's phonon bands", "motion": "It mainly stretches Ti#2–H#1.", "shares_of_its_kinetic_energy": {"H#1": 0.98}, "moves_for_a_longest_of_1": {"H#1": "0.78 0.46 0.41"}, "changes_of_bonds_with_those_moves": {"H#1–Ti#2": 1.01, "H#1–Si#3": -0.44, "H#1–Si#4": -0.33, "H#1–Si#5": -0.31}, "direction_of_H#1's_move": "66° from the c axis", "isotopes_in_r²SCAN": [{"change": "D in place of H at H#1", "wavenumber_cm⁻¹": 1235, "shift_cm⁻¹": -486.2, "ratio_of_H's_to_D's": 1.394}], "by_method_cm⁻¹": {"r²SCAN": 1721, "HSE06": 1744, "PBEsol": 1668, "RPBE": 1677}, "methods'_range_as_%_of_their_mean": 4.4}, {"r²SCAN_wavenumber_cm⁻¹": 1307, "degeneracy": 1, "lies": "37% above the host's phonon bands", "shares_of_its_kinetic_energy": {"H#1": 0.93}, "moves_for_a_longest_of_1": {"H#1": "0.29 0.32 -0.90"}, "changes_of_bonds_with_those_moves": {"H#1–Si#3": 0.89, "H#1–Si#4": -0.6, "H#1–Si#5": -0.38}, "direction_of_H#1's_move": "25° from the c axis", "isotopes_in_r²SCAN": [{"change": "D in place of H at H#1", "wavenumber_cm⁻¹": 980, "shift_cm⁻¹": -326.6, "ratio_of_H's_to_D's": 1.333}], "by_method_cm⁻¹": {"r²SCAN": 1307, "HSE06": 1314, "PBEsol": 1283, "RPBE": 1290}, "methods'_range_as_%_of_their_mean": 2.4}, {"r²SCAN_wavenumber_cm⁻¹": 1254, "degeneracy": 1, "lies": "31% above the host's phonon bands", "shares_of_its_kinetic_energy": {"H#1": 0.91}, "moves_for_a_longest_of_1": {"H#1": "-0.55 0.83 0.12"}, "changes_of_bonds_with_those_moves": {"H#1–Si#3": -0.11, "H#1–Si#4": -0.73, "H#1–Si#5": 0.87}, "direction_of_H#1's_move": "83° from the c axis", "isotopes_in_r²SCAN": [{"change": "D in place of H at H#1", "no_value": "It then mixes with other modes, or no longer counts as local."}], "by_method_cm⁻¹": {"r²SCAN": 1254, "HSE06": 1267, "PBEsol": 1225, "RPBE": 1233}, "methods'_range_as_%_of_their_mean": 3.4}], "light_atoms_in_r²SCAN": [{"atom": "H#1", "neighbours_Å": {"Ti#2": 1.746, "Si#3": 1.849, "Si#4": 1.873, "Si#5": 1.881}, "principal_axes": [{"axis": "-0.78 -0.46 -0.41", "force_constant_eV/Å²": 10.8, "own_wavenumber_cm⁻¹": 1704, "quartiles_cm⁻¹": [1720, 1720, 1720]}, {"axis": "-0.28 -0.32 0.90", "force_constant_eV/Å²": 6.01, "own_wavenumber_cm⁻¹": 1274, "quartiles_cm⁻¹": [1310, 1310, 1310]}, {"axis": "-0.55 0.82 0.12", "force_constant_eV/Å²": 5.49, "own_wavenumber_cm⁻¹": 1217, "quartiles_cm⁻¹": [1250, 1250, 1250]}], "harmonic_zero_point_energy_saved_by_D_meV": 75}], "bonds_by_method_Å": {"H#1–Ti#2": {"r²SCAN": 1.746, "HSE06": 1.735, "PBEsol": 1.756, "RPBE": 1.759}}, "host_crystal": {"primitive_cell_Å": ["3.0779 0.0000 0.0000", "-1.5390 2.6655 0.0000", "0.0000 0.0000 10.0772"], "supercell_matrices": {"96 sites": [[4, 2, 0], [-2, 2, 0], [1, 2, 1]]}}, "run_times": ["r²SCAN relaxation, force constants and local modes, in VASP, in the small cell (97 atoms): 1,164 s on 16 vCPUs (AMD EPYC).", "HSE06 relaxation and displacements, in VASP, in the small cell (97 atoms): 1,516 s on 32 vCPUs (AMD EPYC).", "PBEsol relaxation and displacements, in VASP, in the small cell (97 atoms): 206 s on 16 vCPUs (AMD EPYC).", "RPBE relaxation and displacements, in VASP, in the small cell (97 atoms): 492 s on 16 vCPUs (AMD EPYC).", "r²SCAN single point at another spin, in VASP, in the small cell (97 atoms): 149 s on 16 vCPUs (AMD EPYC)."]}